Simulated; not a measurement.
{"material": "C2/m Sr₂Ru₃O₁₀(100) on Cmc2₁ SrBi₂Ta₂O₉(110)", "family": "metals on semiconductors and insulators", "design": {"substrate": "SrBi2Ta2O9", "film": "Sr2Ru3O10", "fit": 1}, "method": "One abrupt interface between two stoichiometric slabs in vacuum, at 0 K, with the film strained to the substrate. Indices are on the axes of each space group's standard setting. Each crystal was relaxed beforehand in r²SCAN+rVV10 in VASP. The learned potential PET-MAD ranked its faces and endings, and with D3 chose the arrangement, and but for magnetic metals and some other magnets set the film's thinning and inner displacements and each slab's far face, which DFT holds as they are. r²SCAN+rVV10 in our DFT code (PAW, 480 eV, dipole correction) relaxed up to 6 Å on each side of the interface, and the same atoms of each slab alone, for up to three pairs of endings. The values are those of the pair with the highest work of separation less the cost of its two cuts, which is the potential's less what the bare slabs gain in DFT. Band edges are those of the unstrained bulk crystals in HSE06, plus any spin–orbit shift from r²SCAN in VASP, lined up by the atoms' potentials in each slab's middle, and followed to the interface along any field there.", "check_against_measurements": {"summary": "The barriers were compared with published measurements on 249 pairs, whatever face was measured and with a pair's two barriers related by its measured gap, and were 0.45 eV off for electrons and 0.53 for holes (root mean square), with the largest misses on wide gaps. Their differences between two substrates under one metal beat predicting none, though for electrons only narrowly without the gaps of over 5 eV, but those between two metals on one substrate didn't: they were 0.44 eV off against 0.38, though 70% of those measured at 0.2 eV or more had the right sign. The works were compared with those of 62 pairs, mostly from liquid drops on ceramics or glass and then raised by 28% (the median by which the solid metals' calculated surface energies exceed their liquids' measured surface tensions), and were 0.76 J/m² too high on average, most of all on nitrides, SiC and diamond, and their differences were worse than predicting none (1.04 against 0.54 J/m²). The dipole is unchecked. Where two metals' barriers were calculated to differ by 0.65 eV or more, the measured difference was typically a third of that, so a ranking of metals is the calculation's, and may not hold in real contacts. The 25 electron barriers that were calculated at 0.6 eV or less, with 1.5 eV or more for holes, were 0.5 eV too low on average. About a fifth of the library was added after this comparison: most of its magnets, ordered alloys and semimetals, every crystal of over 24 atoms, and those with Pr, Nd or a noble gas. Eleven electron barriers with those metals, seven of them Cr's, were then 0.77 eV off, or 0.43 without Cr on BN, which was 2.2 eV too low. Three more were stopped unfinished.", "properties": {"electron barrier": {"bar": "missed, with an error in a change of substrate of 0.63 eV, against a bar of 0.40 and 1.31 for predicting no change", "least_change_taken_as_resolved": "0.65 eV"}, "hole barrier": {"bar": "missed, with an error in a change of substrate of 0.80 eV, against a bar of 0.40 and 1.71 for predicting no change", "least_change_taken_as_resolved": "0.8 eV"}}, "failed": {"a barrier's change between two metals on one substrate": "an error of 0.44 eV, against a bar of 0.40 and 0.38 for predicting no change", "work of separation": "an error in a change of 1.04 J/m², against a bar of 0.45 and 0.54 for predicting no change"}}, "known_limit": "Against measurements of liquid metals on crystals with a gap, this method's works of separation did worse than predicting no change. They are those of ideal, clean faces, and can be many times the measured ones, above all on diamond, SiC and nitrides. Our DFT code often warns that a k-mesh, which is shifted off Γ, lacks the crystal's symmetry. For 107 bulk crystals with that warning, the HSE06 gaps were within 0.1 eV of VASP's. Its effect on the slabs is untested.", "warnings": ["Only those faces of SrBi₂Ta₂O₉ that have small cells were tried, so it may have one of lower energy.", "Nothing tests how far the two crystals would react in time, or whether this interface could be grown. Other faces, endings or oxygen contents can give very different values."], "caution": "Some of these results are doubtful; see the notes after them.", "substrate": {"formula": "SrBi2Ta2O9", "space_group": "Cmc2_1", "lattice_lengths_A": [24.755, 5.533, 5.518], "face": "(110)", "cells_in_the_ending": 1, "outer_planes_before_relaxing": "BiO, O at 0.4 Å, O at 0.7 Å, Ta at 1.2 Å (the cut goes through a plane of BiO₃, and leaves it partly filled, with BiO)", "on_the_relaxed_bare_face": "each element's outermost atom lies at a depth of 0.0 Å for O, 0.4 Å for Bi, 1.3 Å for Ta and 1.3 Å for Sr", "hse06_gap_eV": 3.74, "r2scan_rvv10_gap_without_spin_orbit_coupling_eV": 2.9, "spin_orbit_coupling_included": true, "bare_ionisation_energy_eV": 6.87, "bare_electron_affinity_eV": 3.13}, "film": {"formula": "Sr2Ru3O10", "space_group": "C2/m", "lattice_lengths_A": [11.014, 5.528, 6.541], "face": "(100)", "cells_in_the_ending": 1, "outer_planes_before_relaxing": "SrO, O₂ at 0.5 Å, Ru₃O₄ at 1.9 Å", "on_the_relaxed_bare_face": "each element's outermost atom lies at a depth of 0.0 Å for O, 0.0 Å for Sr and 1.7 Å for Ru", "note": "The lattice lengths are the unstrained crystal's, and the bare levels the strained film's.", "bare_work_function_eV": 4.03}, "fit": "2 cells of Sr₂Ru₃O₁₀(100) on 1 of SrBi₂Ta₂O₉(110), with [010] along [001], in 70.0 Å² and 202 atoms; the film is strained by −0.2% and −3.0% in the plane and +1.2% along its normal", "values": {"electron_barrier_eV": 2.44, "hole_barrier_eV": 1.3, "work_of_separation_J_per_m2": 1.14, "shortest_distance_across_A": 2.0, "interface_dipole_eV": -1.53}, "standard_errors": {}, "definitions": {"electron_barrier_eV": "The substrate's conduction edge less the Fermi level.", "hole_barrier_eV": "The Fermi level less the substrate's valence edge.", "work_of_separation_J_per_m2": "The energy to part the interface into two relaxed slabs, with the film still strained.", "shortest_distance_across_A": "The shortest distance between an atom of the substrate and one of the film.", "interface_dipole_eV": "How far joining raises the film's levels against the substrate's, from where a common vacuum level puts them."}, "search": ["the learned potential PET-MAD, with D3's dispersion, relaxed 48 placings of 3 pairs of endings, and has a work of separation of 1.26 J/m² for this one", "SrBi₂Ta₂O₉ ends, before relaxing and in one cell of its face, in BiO, O at 0.4 Å, O at 0.7 Å, Ta at 1.2 Å (the cut goes through a plane of BiO₃, and leaves it partly filled, with BiO)", "Sr₂Ru₃O₁₀ ends, before relaxing and in one cell of its face, in SrO, O₂ at 0.5 Å, Ru₃O₄ at 1.9 Å"], "other_endings": ["in the same DFT with SrBi₂Ta₂O₉ ending in O, BiO at 1.0 Å, TaO₂ at 1.5 Å, SrO₂ at 1.9 Å (the cut goes through a plane of BiO₃, and leaves it partly filled, with O), which ranks 0.26 J/m² behind: electron barrier 1.45 eV, hole barrier 2.29 eV, dipole −1.01 eV and work of separation 0.89 J/m², with a bare ionisation energy of 7.33 eV for SrBi₂Ta₂O₉ and O–Bi nearest across (its joined cell's furthest atom, of Sr, moved 2.00 Å; less sure, for a rearranged joined cell)", "in the same DFT with SrBi₂Ta₂O₉ ending in O, BiO at 0.8 Å, TaO₂ at 1.3 Å, SrO₂ at 1.7 Å (the cut goes through a plane of BiO₂, and leaves it partly filled, with O), which ranks 0.31 J/m² behind: electron barrier 1.73 eV, hole barrier 2.01 eV, dipole −1.13 eV and work of separation 0.84 J/m², with a bare ionisation energy of 7.17 eV for SrBi₂Ta₂O₉ and O–Bi nearest across (its joined cell's furthest atom, of O, moved 1.00 Å)"], "bonding": "shortest distance across 2.00 Å (O–Ta, the film's atom first); contacts within 1.17 times their covalent radii and 0.7 Å of both atoms' shortest: O–Ta 1.4 per nm² at 2.00 Å, O–Bi 1.4 per nm² at 2.41 Å, Sr–O 10.0 per nm² at 2.42–2.87 Å, O–Sr 2.9 per nm² at 2.60–2.75 Å", "structure": {"cell_A": [[5.518, 0.0, 0.0], [0.0, 12.683, 0.0], [0.0, 0.0, 50.4]], "symbols": "O Bi O O Ta O Sr O O Ta O O Bi O O Bi O O Ta O O Sr O Ta O O O Bi Bi O O O Ta O Sr O O Ta O O Bi O O Bi O O Ta O O Sr O Ta O O O Bi Bi O O O Ta O Sr O O Ta O O Bi O O Bi O O Ta O O Sr O Ta O O O Bi Bi O O O Ta O Sr O O Ta O O Bi O O Bi O O Ta O O Sr O Ta O O Bi O Sr O O O O O Ru Ru Ru O O O O O Sr Sr O O O O O Ru Ru Ru O O O O O Sr Sr O O O O O Ru Ru Ru O O O O O Sr Sr O O O O O Ru Ru Ru O O O O O Sr Sr O O O O O Ru Ru Ru O O O O O Sr Sr O O O O O Ru Ru Ru O O O O O Sr", "substrate_atoms": 112, "positions_from_the_learned_potential_A": [[4.89, 2.2, 6.51], [0.32, 9.38, 6.84], [5.45, 12.06, 7.35], [3.93, 5.93, 7.51], [0.06, 1.15, 7.78], [1.66, 10.08, 8.24], [3.06, 3.65, 7.75], [4.48, 9.5, 8.39], [0.53, 4.24, 8.25], [5.47, 5.96, 8.49], [0.87, 7.47, 7.65], [1.77, 1.57, 8.62], [2.67, 8.49, 9.29], [4.44, 1.56, 9.22], [1.59, 6.09, 9.95], [5.43, 10.91, 9.81], [4.46, 5.84, 10.15], [2.75, 12.11, 10.33], [2.8, 1.25, 10.36], [2.88, 3.49, 10.4], [1.3, 9.51, 10.8], [0.03, 3.42, 10.75], [3.99, 9.58, 10.9], [2.8, 5.4, 11.21], [1.36, 1.46, 11.63], [4.12, 1.34, 11.85], [3.0, 7.09, 12.12], [5.26, 7.98, 12.13], [2.55, 10.61, 12.26], [0.15, 11.62, 12.3], [1.41, 4.71, 12.44], [4.17, 4.67, 12.61], [0.07, 0.67, 13.04], [1.3, 9.1, 13.46], [2.79, 2.71, 13.51], [4.06, 9.08, 13.56], [0.13, 2.67, 13.73], [0.07, 4.77, 13.95], [0.15, 6.65, 14.02], [1.6, 0.39, 14.28], [2.55, 7.58, 14.42], [4.36, 0.34, 14.51], [1.6, 4.49, 15.2], [5.3, 9.93, 15.29], [4.36, 4.44, 15.43], [2.91, 10.86, 15.68], [2.83, 0.06, 15.76], [2.89, 2.16, 15.98], [1.3, 8.43, 16.14], [0.03, 2.11, 16.2], [4.06, 8.41, 16.25], [2.83, 4.16, 16.67], [1.41, 0.16, 17.1], [4.17, 0.12, 17.26], [2.91, 5.89, 17.41], [5.3, 6.9, 17.45], [2.55, 9.4, 17.66], [0.15, 10.41, 17.7], [1.41, 3.5, 17.84], [4.17, 3.46, 18.01], [0.07, 12.14, 18.44], [1.3, 7.89, 18.86], [2.79, 1.51, 18.91], [4.06, 7.87, 18.96], [0.13, 1.46, 19.13], [0.07, 3.56, 19.35], [0.15, 5.44, 19.42], [1.6, 11.86, 19.68], [2.55, 6.37, 19.82], [4.36, 11.81, 19.91], [1.6, 3.28, 20.6], [5.3, 8.73, 20.69], [4.36, 3.23, 20.83], [2.91, 9.66, 21.08], [2.83, 11.53, 21.15], [2.89, 0.95, 21.38], [1.3, 7.23, 21.54], [0.03, 0.91, 21.6], [4.06, 7.2, 21.65], [2.83, 2.95, 22.07], [1.41, 11.63, 22.5], [4.19, 11.6, 22.6], [2.96, 4.73, 22.69], [5.16, 5.68, 22.83], [2.45, 8.23, 23.06], [0.17, 9.23, 23.11], [1.39, 2.37, 23.19], [4.17, 2.3, 23.45], [5.51, 10.98, 23.9], [1.23, 6.67, 24.16], [2.83, 0.28, 24.31], [4.05, 6.73, 24.37], [0.14, 0.26, 24.39], [0.09, 2.22, 24.85], [0.3, 4.15, 25.13], [1.62, 10.64, 25.04], [2.4, 5.02, 25.26], [4.25, 10.74, 25.26], [1.75, 1.87, 25.79], [5.42, 7.69, 25.79], [4.48, 1.92, 26.34], [3.47, 8.89, 26.98], [2.57, 10.55, 26.66], [2.93, 12.35, 27.18], [1.59, 6.41, 26.72], [5.34, 12.59, 28.23], [4.5, 6.32, 27.17], [2.69, 2.04, 27.55], [1.1, 10.17, 27.72], [2.69, 3.89, 27.41], [2.94, 7.14, 28.21], [1.13, 1.85, 28.46], [1.03, 4.25, 43.78], [3.79, 4.25, 43.89], [3.79, 8.07, 43.64], [1.03, 8.08, 43.45], [2.4, 5.97, 42.44], [5.17, 5.96, 42.43], [3.79, 4.71, 42.15], [5.03, 7.89, 42.2], [2.54, 7.89, 42.2], [5.21, 3.43, 41.86], [2.37, 3.43, 41.86], [1.03, 7.68, 41.03], [3.79, 7.7, 40.72], [3.79, 4.91, 40.34], [1.03, 5.23, 40.29], [3.79, 2.92, 38.66], [1.04, 3.32, 38.64], [1.03, 6.67, 38.26], [3.79, 6.74, 37.99], [5.15, 4.71, 36.92], [2.43, 4.71, 36.91], [1.03, 3.44, 36.79], [2.29, 6.61, 36.79], [5.29, 6.61, 36.79], [2.42, 2.17, 36.65], [5.17, 2.17, 36.66], [3.79, 6.48, 35.58], [1.03, 6.54, 35.31], [1.03, 3.56, 34.93], [3.79, 3.96, 34.9], [0.96, 7.93, 33.34], [3.66, 8.23, 33.42], [3.72, 5.22, 32.65], [0.98, 5.3, 32.4], [2.45, 3.46, 30.97], [5.08, 3.48, 30.97], [3.76, 2.17, 31.13], [5.0, 5.35, 31.2], [2.47, 5.29, 31.17], [5.09, 7.27, 31.33], [2.33, 7.25, 31.24], [0.98, 5.48, 29.94], [3.75, 5.46, 29.68], [3.87, 1.91, 29.08], [5.4, 4.05, 28.07], [1.03, 10.59, 43.78], [3.79, 10.59, 43.89], [3.79, 1.73, 43.64], [1.03, 1.73, 43.45], [2.4, 12.31, 42.44], [5.17, 12.31, 42.43], [3.79, 11.05, 42.15], [5.03, 1.55, 42.2], [2.54, 1.55, 42.2], [5.21, 9.77, 41.86], [2.37, 9.77, 41.86], [1.03, 1.33, 41.03], [3.79, 1.36, 40.72], [3.79, 11.25, 40.34], [1.03, 11.57, 40.29], [3.79, 9.26, 38.66], [1.04, 9.67, 38.64], [1.03, 0.33, 38.26], [3.79, 0.4, 37.99], [5.15, 11.05, 36.92], [2.43, 11.05, 36.91], [1.03, 9.78, 36.79], [2.29, 0.27, 36.79], [5.29, 0.27, 36.79], [2.42, 8.51, 36.65], [5.17, 8.51, 36.66], [3.79, 0.14, 35.58], [1.03, 0.2, 35.31], [1.03, 9.9, 34.93], [3.79, 10.3, 34.9], [1.03, 1.73, 33.17], [3.73, 2.36, 32.99], [3.68, 11.93, 32.97], [0.97, 11.94, 32.67], [2.3, 9.81, 31.85], [5.09, 9.81, 31.97], [3.68, 8.51, 31.63], [4.96, 11.69, 31.54], [2.47, 11.7, 31.47], [5.09, 0.88, 31.23], [2.45, 0.87, 31.16], [0.94, 11.5, 30.27], [3.78, 11.44, 30.04], [3.78, 8.93, 29.84], [0.82, 9.09, 29.88]], "relaxed_positions_A": [[4.89, 2.2, 6.51], [0.32, 9.38, 6.84], [5.45, 12.06, 7.35], [3.93, 5.93, 7.51], [0.06, 1.15, 7.78], [1.66, 10.08, 8.24], [3.06, 3.65, 7.75], [4.48, 9.5, 8.39], [0.53, 4.24, 8.25], [5.47, 5.96, 8.49], [0.87, 7.47, 7.65], [1.77, 1.57, 8.62], [2.67, 8.49, 9.29], [4.44, 1.56, 9.22], [1.59, 6.09, 9.95], [5.43, 10.91, 9.81], [4.46, 5.84, 10.15], [2.75, 12.11, 10.33], [2.8, 1.25, 10.36], [2.88, 3.49, 10.4], [1.3, 9.51, 10.8], [0.03, 3.42, 10.75], [3.99, 9.58, 10.9], [2.8, 5.4, 11.21], [1.36, 1.46, 11.63], [4.12, 1.34, 11.85], [3.0, 7.09, 12.12], [5.26, 7.98, 12.13], [2.55, 10.61, 12.26], [0.15, 11.62, 12.3], [1.41, 4.71, 12.44], [4.17, 4.67, 12.61], [0.07, 0.67, 13.04], [1.3, 9.1, 13.46], [2.79, 2.71, 13.51], [4.06, 9.08, 13.56], [0.13, 2.67, 13.73], [0.07, 4.77, 13.95], [0.15, 6.65, 14.02], [1.6, 0.39, 14.28], [2.55, 7.58, 14.42], [4.36, 0.34, 14.51], [1.6, 4.49, 15.2], [5.3, 9.93, 15.29], [4.36, 4.44, 15.43], [2.91, 10.86, 15.68], [2.83, 0.06, 15.76], [2.89, 2.16, 15.98], [1.3, 8.43, 16.14], [0.03, 2.11, 16.2], [4.06, 8.41, 16.25], [2.83, 4.16, 16.67], [1.41, 0.16, 17.1], [4.17, 0.12, 17.26], [2.91, 5.89, 17.41], [5.3, 6.9, 17.45], [2.55, 9.4, 17.66], [0.15, 10.41, 17.7], [1.41, 3.5, 17.84], [4.17, 3.46, 18.01], [0.07, 12.14, 18.44], [1.3, 7.89, 18.86], [2.79, 1.51, 18.91], [4.06, 7.87, 18.96], [0.13, 1.46, 19.13], [0.07, 3.56, 19.35], [0.15, 5.44, 19.42], [1.6, 11.86, 19.68], [2.55, 6.37, 19.82], [4.36, 11.81, 19.91], [1.6, 3.28, 20.6], [5.3, 8.73, 20.69], [4.36, 3.23, 20.83], [2.91, 9.66, 21.08], [2.83, 11.53, 21.15], [2.89, 0.95, 21.38], [1.3, 7.23, 21.54], [0.03, 0.91, 21.6], [4.06, 7.2, 21.65], [2.83, 2.95, 22.07], [1.41, 11.63, 22.5], [4.18, 11.58, 22.63], [2.96, 4.72, 22.72], [5.2, 5.69, 22.78], [2.48, 8.23, 23.03], [0.19, 9.21, 23.16], [1.39, 2.37, 23.21], [4.17, 2.32, 23.49], [5.54, 10.98, 23.9], [1.27, 6.63, 24.15], [2.83, 0.28, 24.3], [4.1, 6.7, 24.38], [0.16, 0.26, 24.42], [0.1, 2.23, 24.84], [0.34, 4.13, 25.17], [1.67, 10.66, 25.03], [2.44, 5.01, 25.19], [4.32, 10.75, 25.32], [1.79, 1.86, 25.81], [5.47, 7.67, 25.76], [4.53, 1.91, 26.39], [3.48, 8.83, 26.91], [2.63, 10.54, 26.63], [2.97, 12.32, 27.2], [1.65, 6.38, 26.69], [5.42, 12.53, 28.09], [4.6, 6.33, 27.22], [2.72, 2.02, 27.53], [1.16, 10.16, 27.7], [2.73, 3.86, 27.47], [2.98, 7.12, 28.16], [1.18, 1.79, 28.49], [1.05, 4.27, 43.75], [3.81, 4.26, 43.86], [3.81, 8.09, 43.6], [1.05, 8.09, 43.41], [2.42, 5.98, 42.4], [5.19, 5.98, 42.4], [3.8, 4.73, 42.12], [5.05, 7.91, 42.16], [2.56, 7.91, 42.17], [5.23, 3.45, 41.82], [2.38, 3.45, 41.82], [1.05, 7.69, 41.0], [3.81, 7.72, 40.68], [3.8, 4.93, 40.31], [1.05, 5.24, 40.25], [3.81, 2.94, 38.63], [1.05, 3.34, 38.6], [1.05, 6.69, 38.23], [3.81, 6.76, 37.96], [5.17, 4.72, 36.88], [2.45, 4.72, 36.88], [1.05, 3.46, 36.75], [2.31, 6.63, 36.75], [5.31, 6.63, 36.75], [2.44, 2.19, 36.62], [5.18, 2.19, 36.62], [3.81, 6.5, 35.54], [1.05, 6.56, 35.28], [1.05, 3.58, 34.9], [3.81, 3.98, 34.87], [1.01, 7.98, 33.31], [3.7, 8.28, 33.41], [3.74, 5.18, 32.64], [0.98, 5.24, 32.41], [2.52, 3.47, 30.9], [5.2, 3.42, 30.94], [3.79, 2.16, 31.05], [4.97, 5.33, 31.2], [2.45, 5.29, 31.17], [5.17, 7.27, 31.34], [2.4, 7.21, 31.26], [0.96, 5.46, 29.95], [3.78, 5.43, 29.68], [3.92, 1.86, 29.12], [5.49, 4.04, 28.02], [1.05, 10.61, 43.75], [3.81, 10.61, 43.86], [3.81, 1.75, 43.6], [1.05, 1.75, 43.41], [2.42, 12.33, 42.4], [5.19, 12.32, 42.4], [3.8, 11.07, 42.12], [5.05, 1.57, 42.16], [2.56, 1.57, 42.17], [5.23, 9.79, 41.82], [2.38, 9.79, 41.82], [1.05, 1.35, 41.0], [3.81, 1.38, 40.68], [3.8, 11.27, 40.31], [1.05, 11.59, 40.25], [3.81, 9.28, 38.63], [1.05, 9.68, 38.6], [1.05, 0.35, 38.23], [3.81, 0.42, 37.96], [5.17, 11.07, 36.88], [2.45, 11.07, 36.88], [1.05, 9.8, 36.75], [2.31, 0.29, 36.75], [5.31, 0.29, 36.75], [2.44, 8.53, 36.62], [5.18, 8.53, 36.62], [3.81, 0.16, 35.54], [1.05, 0.22, 35.28], [1.05, 9.92, 34.9], [3.81, 10.32, 34.87], [1.08, 1.82, 33.07], [3.73, 2.38, 32.93], [3.69, 11.91, 32.95], [0.98, 11.92, 32.65], [2.37, 9.81, 31.76], [5.17, 9.79, 31.91], [3.74, 8.5, 31.59], [4.95, 11.69, 31.53], [2.45, 11.69, 31.44], [5.17, 0.9, 31.27], [2.5, 0.84, 31.14], [0.93, 11.49, 30.24], [3.81, 11.46, 30.04], [3.82, 8.88, 29.79], [0.85, 9.07, 29.84]], "largest_force_eV_per_A": 0.067}, "notes_on_the_results": {"warnings": ["SrBi₂Ta₂O₉'s bare levels, and so the dipole, are those of its partly filled plane, and may be far from a real surface's. So may the line-up, where the crystals hardly bond.", "The joined cell has rearranged, moving an atom of Sr in Sr₂Ru₃O₁₀ by 2.3 Å, and another search could end elsewhere.", "Alone, the slab of SrBi₂Ta₂O₉ has rearranged, moving an atom of O by 1.2 Å, much as in the joined cell. Its bare levels are that slab's, and the work is measured against it."]}, "run_times": ["structure search with the learned potential PET-MAD and D3 (202 atoms): 683 s on 16 vCPUs (AMD EPYC).", "r²SCAN+rVV10 potentials and edges of a bulk crystal in our DFT code (28 atoms): 16 s on 16 vCPUs (AMD EPYC).", "HSE06 band edges of a bulk crystal in our DFT code (28 atoms): 33 s on 60 vCPUs (AMD EPYC).", "r²SCAN+rVV10 relaxation of a slab in our DFT code, 7 runs (90 to 202 atoms): 222 to 2,833 s each on 16 vCPUs (Intel Xeon).", "r²SCAN+rVV10 single point of a slab in our DFT code, 3 runs (202 atoms): 427 to 479 s each on 60 vCPUs (Intel Xeon).", "r²SCAN+rVV10 single point of a slab in our DFT code, 4 runs (90 to 112 atoms): 181 to 389 s each on 16 vCPUs (Intel Xeon)."]}